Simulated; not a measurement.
{"series": "Defects on a site of In in crystalline InGaZnO4 with Ga and Zn ordered, at the charge +1", "what_changes": "the guest", "about": "These values are gathered from the members' own records, and the series may have further members that aren't given here. A pair of members is compared in the methods that have both. The methods disagree on it if two put it in opposite orders, each by more than any stated margin, and it's otherwise too close to tell if one is within that margin. Signs are counted likewise. A percentage is null where the mean size is within the margin. Agreement between methods doesn't show that they're right.", "quantities": [{"quantity": "the relaxation volume with the Fermi level tied to the conduction band's edge, in Å³", "methods_and_checks": ["Plane-wave PAW DFT, from supercells' stresses, with each method on its own lattice. Against measurements, and as a share of their mean size, HSE06 missed the volumes of 12 dopants in Si, Ge, GaAs and diamond by 20% on average, the pressure shifts of 16 levels in Si, Ge, GaAs and InP by 19%, and the traceless dipoles of 6 defects in Si and diamond by 26%, with every clear sign right. Most of those levels' shifts are largely the band's own. No other host was checked, and so no oxide or nitride."], "members": [{"member": "Hf on a site of In", "HSE06": 4.2, "DD-r²SCAN": 4.3, "r²SCAN": 3.7}, {"member": "Sn on a site of In", "HSE06": 4.2, "DD-r²SCAN": 3.9, "r²SCAN": 3.9}, {"member": "W on a site of In", "HSE06": 3.2, "DD-r²SCAN": 3.2, "r²SCAN": 2.9}, {"member": "Zn on a site of In", "HSE06": 2.0, "DD-r²SCAN": 2.8, "HSEsol": 0.7}], "agreement": {"margin": 0.7, "all methods": {"on_each_member's_sign": {"agree": 3, "disagree": 0, "too_close_to_tell": 1}, "on_each_pair's_order": {"agree": 3, "disagree": 0, "too_close_to_tell": 3}}, "DD-r²SCAN against HSE06": {"on_each_member's_sign": {"agree": 4, "disagree": 0}, "on_each_pair's_order": {"agree": 3, "disagree": 0, "too_close_to_tell": 3}, "mean_difference": 0.15, "mean_absolute_difference_as_percent_of_the_mean_size": 8.8, "mean_absolute_difference_in_changes_between_members_as_percent_of_their_mean_size": 44.7}, "r²SCAN against HSE06": {"on_each_member's_sign": {"agree": 3, "disagree": 0}, "on_each_pair's_order": {"agree": 2, "disagree": 0, "too_close_to_tell": 1}, "mean_difference": -0.367, "mean_absolute_difference_as_percent_of_the_mean_size": 9.5, "mean_absolute_difference_in_changes_between_members_as_percent_of_their_mean_size": null}}}]}